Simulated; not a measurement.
{"series": "Diffusion of the Ir vacancy along grain boundaries of IrAl (CsCl type)", "what_changes": "the boundary", "about": "These values are gathered from the members' own records, and the series may have further members that aren't given here. A pair of members is compared in the methods that have both. The methods disagree on it if two put it in opposite orders, each by more than any stated margin, and it's otherwise too close to tell if one is within that margin. Signs are counted likewise. A percentage is null where the mean size is within the margin. Agreement between methods doesn't show that they're right.", "quantities": [{"quantity": "migration barrier in the easiest direction, in eV", "methods_and_checks": ["r²SCAN forms and saddles in the DFT code, from a learned potential's search, with the other methods as single points on those structures, scaled to their own lattices. They're at 0 K, with one defect in a small periodic cell. Each migration barrier counts from the lowest state in its own cell, so a boundary that binds the mover can have a higher one than the crystal and still carry more. A migration barrier leaves out the cost of forming the defect. Antisites weren't sought beside a guest, while one of the host's own defects stands for any small group that was found with that atom less or more. Too few measurements could be compared to pass or fail our migration barriers in conducting compounds. The mean error of r²SCAN was 1.56 eV for 3 loosely measured activation energies of guests in films of TiN (205% of their size, with all of ours too high). Such measurements disagree widely, and a film may have open gaps between its grains."], "members": [{"member": "Σ3 (112)[1-10] symmetric tilt boundary", "r²SCAN": 3.88, "PBEsol": 3.6, "RPBE": 3.39}, {"member": "Σ5 (310)[001] symmetric tilt boundary", "r²SCAN": 2.84, "PBEsol": 2.7, "RPBE": 2.47}, {"member": "Σ3 (111)[1-10] symmetric tilt boundary", "r²SCAN": 2.0, "PBEsol": 2.01, "RPBE": 1.76}], "agreement": {"margin": 0.05, "all methods": {"on_each_member's_sign": {"agree": 3, "disagree": 0}, "on_each_pair's_order": {"agree": 3, "disagree": 0}}, "PBEsol against r²SCAN": {"on_each_member's_sign": {"agree": 3, "disagree": 0}, "on_each_pair's_order": {"agree": 3, "disagree": 0}, "mean_difference": -0.137, "mean_absolute_difference_as_percent_of_the_mean_size": 4.9, "mean_absolute_difference_in_changes_between_members_as_percent_of_their_mean_size": 15.4}, "RPBE against r²SCAN": {"on_each_member's_sign": {"agree": 3, "disagree": 0}, "on_each_pair's_order": {"agree": 3, "disagree": 0}, "mean_difference": -0.367, "mean_absolute_difference_as_percent_of_the_mean_size": 12.6, "mean_absolute_difference_in_changes_between_members_as_percent_of_their_mean_size": 13.3}}}, {"quantity": "segregation energy of the lowest state, in eV (negative where it's bound)", "methods_and_checks": ["r²SCAN forms and saddles in the DFT code, from a learned potential's search, with the other methods as single points on those structures, scaled to their own lattices. They're at 0 K, with one defect in a small periodic cell. Each migration barrier counts from the lowest state in its own cell, so a boundary that binds the mover can have a higher one than the crystal and still carry more. A migration barrier leaves out the cost of forming the defect. Antisites weren't sought beside a guest, while one of the host's own defects stands for any small group that was found with that atom less or more. Too few measurements could be compared to pass or fail our migration barriers in conducting compounds. The mean error of r²SCAN was 1.56 eV for 3 loosely measured activation energies of guests in films of TiN (205% of their size, with all of ours too high). Such measurements disagree widely, and a film may have open gaps between its grains. The perfect crystal's energy, from which a segregation energy counts, is corrected to a cell of 432 sites, by r²SCAN's change there, in every method. "], "members": [{"member": "Σ3 (112)[1-10] symmetric tilt boundary", "r²SCAN": 0.31, "PBEsol": 0.36, "RPBE": 0.36}, {"member": "Σ5 (310)[001] symmetric tilt boundary", "r²SCAN": 0.75, "PBEsol": 0.69, "RPBE": 0.66}, {"member": "Σ3 (111)[1-10] symmetric tilt boundary", "r²SCAN": 1.36, "PBEsol": 1.22, "RPBE": 1.22}], "agreement": {"margin": 0.05, "all methods": {"on_each_member's_sign": {"agree": 3, "disagree": 0}, "on_each_pair's_order": {"agree": 3, "disagree": 0}}, "PBEsol against r²SCAN": {"on_each_member's_sign": {"agree": 3, "disagree": 0}, "on_each_pair's_order": {"agree": 3, "disagree": 0}, "mean_difference": -0.05, "mean_absolute_difference_as_percent_of_the_mean_size": 10.3, "mean_absolute_difference_in_changes_between_members_as_percent_of_their_mean_size": 18.1}, "RPBE against r²SCAN": {"on_each_member's_sign": {"agree": 3, "disagree": 0}, "on_each_pair's_order": {"agree": 3, "disagree": 0}, "mean_difference": -0.06, "mean_absolute_difference_as_percent_of_the_mean_size": 11.6, "mean_absolute_difference_in_changes_between_members_as_percent_of_their_mean_size": 18.1}}}, {"quantity": "migration barrier in the easiest direction less the perfect crystal's, in eV", "methods_and_checks": ["r²SCAN forms and saddles in the DFT code, from a learned potential's search, with the other methods as single points on those structures, scaled to their own lattices. They're at 0 K, with one defect in a small periodic cell. Each migration barrier counts from the lowest state in its own cell, so a boundary that binds the mover can have a higher one than the crystal and still carry more. A migration barrier leaves out the cost of forming the defect. Antisites weren't sought beside a guest, while one of the host's own defects stands for any small group that was found with that atom less or more. Too few measurements could be compared to pass or fail our migration barriers in conducting compounds. The mean error of r²SCAN was 1.56 eV for 3 loosely measured activation energies of guests in films of TiN (205% of their size, with all of ours too high). Such measurements disagree widely, and a film may have open gaps between its grains."], "members": [{"member": "Σ3 (112)[1-10] symmetric tilt boundary", "r²SCAN": -0.9, "PBEsol": -0.98, "RPBE": -0.85}, {"member": "Σ5 (310)[001] symmetric tilt boundary", "r²SCAN": -1.93, "PBEsol": -1.88, "RPBE": -1.77}, {"member": "Σ3 (111)[1-10] symmetric tilt boundary", "r²SCAN": -2.77, "PBEsol": -2.57, "RPBE": -2.48}], "agreement": {"margin": 0.05, "all methods": {"on_each_member's_sign": {"agree": 3, "disagree": 0}, "on_each_pair's_order": {"agree": 3, "disagree": 0}}, "PBEsol against r²SCAN": {"on_each_member's_sign": {"agree": 3, "disagree": 0}, "on_each_pair's_order": {"agree": 3, "disagree": 0}, "mean_difference": 0.0567, "mean_absolute_difference_as_percent_of_the_mean_size": 5.9, "mean_absolute_difference_in_changes_between_members_as_percent_of_their_mean_size": 15.0}, "RPBE against r²SCAN": {"on_each_member's_sign": {"agree": 3, "disagree": 0}, "on_each_pair's_order": {"agree": 3, "disagree": 0}, "mean_difference": 0.167, "mean_absolute_difference_as_percent_of_the_mean_size": 8.9, "mean_absolute_difference_in_changes_between_members_as_percent_of_their_mean_size": 12.8}}}, {"quantity": "activation energy of that mover's dilute flux in the easiest direction less the perfect crystal's, in eV (with the segregation energy counted)", "methods_and_checks": ["r²SCAN forms and saddles in the DFT code, from a learned potential's search, with the other methods as single points on those structures, scaled to their own lattices. They're at 0 K, with one defect in a small periodic cell. Each migration barrier counts from the lowest state in its own cell, so a boundary that binds the mover can have a higher one than the crystal and still carry more. A migration barrier leaves out the cost of forming the defect. Antisites weren't sought beside a guest, while one of the host's own defects stands for any small group that was found with that atom less or more. Too few measurements could be compared to pass or fail our migration barriers in conducting compounds. The mean error of r²SCAN was 1.56 eV for 3 loosely measured activation energies of guests in films of TiN (205% of their size, with all of ours too high). Such measurements disagree widely, and a film may have open gaps between its grains. The perfect crystal's energy, from which a segregation energy counts, is corrected to a cell of 432 sites, by r²SCAN's change there, in every method. "], "members": [{"member": "Σ3 (112)[1-10] symmetric tilt boundary", "r²SCAN": -0.59, "PBEsol": -0.62, "RPBE": -0.49}, {"member": "Σ5 (310)[001] symmetric tilt boundary", "r²SCAN": -1.18, "PBEsol": -1.19, "RPBE": -1.11}, {"member": "Σ3 (111)[1-10] symmetric tilt boundary", "r²SCAN": -1.41, "PBEsol": -1.35, "RPBE": -1.26}], "agreement": {"margin": 0.05, "all methods": {"on_each_member's_sign": {"agree": 3, "disagree": 0}, "on_each_pair's_order": {"agree": 3, "disagree": 0}}, "PBEsol against r²SCAN": {"on_each_member's_sign": {"agree": 3, "disagree": 0}, "on_each_pair's_order": {"agree": 3, "disagree": 0}, "mean_difference": 0.00667, "mean_absolute_difference_as_percent_of_the_mean_size": 3.1, "mean_absolute_difference_in_changes_between_members_as_percent_of_their_mean_size": 11.0}, "RPBE against r²SCAN": {"on_each_member's_sign": {"agree": 3, "disagree": 0}, "on_each_pair's_order": {"agree": 3, "disagree": 0}, "mean_difference": 0.107, "mean_absolute_difference_as_percent_of_the_mean_size": 10.1, "mean_absolute_difference_in_changes_between_members_as_percent_of_their_mean_size": 9.8}}}]}